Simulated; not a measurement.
{"series": "Diffusion of Cr along the Σ3 (112)[1-10] symmetric tilt boundary of metals", "what_changes": "the host", "about": "These values are gathered from the members' own records, and the series may have further members that aren't given here. A pair of members is compared in the methods that have both. The methods disagree on it if two put it in opposite orders, each by more than any stated margin, and it's otherwise too close to tell if one is within that margin. Signs are counted likewise. A percentage is null where the mean size is within the margin. Agreement between methods doesn't show that they're right.", "quantities": [{"quantity": "activation energy in the easiest direction, in eV", "methods_and_checks": ["r²SCAN forms and saddles in the DFT code, from a learned potential's search, with the other methods as single points on those structures, scaled to their own lattices. They're at 0 K, with one defect in a small periodic cell. Each activation energy counts from the lowest state in its own cell, so a boundary that binds the mover can have a higher one than the crystal and still carry more. H, B, C, N and O were made to travel only as interstitials. This sort missed its lab check, of activation energies in metals. Differences between guests in one metal were off by 0.41 eV, or 148% of their measured size. Differences between metals' self-diffusion were off by 0.50 eV, or 54% of their measured size. Most guests' measurements are of the triple product, which includes segregation, and were compared with the route's top over the guest in the perfect crystal. The median of three of our higher-energy boundaries stood for a polycrystal. Each was taken in its easiest direction, though a real polycrystal needs the harder ones too."], "members": [{"member": "Cu (fcc)", "r²SCAN": 1.34, "PBEsol": 1.6, "RPBE": 1.23}, {"member": "Mo (bcc)", "r²SCAN": 4.01, "PBEsol": 3.97, "RPBE": 3.67}], "agreement": {"margin": 0.05, "PBEsol against r²SCAN": {"on_each_member's_sign": {"agree": 2, "disagree": 0}, "on_each_pair's_order": {"agree": 1, "disagree": 0}, "mean_difference": 0.11, "mean_absolute_difference_as_percent_of_the_mean_size": 5.6, "mean_absolute_difference_in_changes_between_members_as_percent_of_their_mean_size": 11.2}, "RPBE against r²SCAN": {"on_each_member's_sign": {"agree": 2, "disagree": 0}, "on_each_pair's_order": {"agree": 1, "disagree": 0}, "mean_difference": -0.225, "mean_absolute_difference_as_percent_of_the_mean_size": 8.4, "mean_absolute_difference_in_changes_between_members_as_percent_of_their_mean_size": 8.6}}}, {"quantity": "segregation energy of the lowest state, in eV (negative where it's bound)", "methods_and_checks": ["r²SCAN forms and saddles in the DFT code, from a learned potential's search, with the other methods as single points on those structures, scaled to their own lattices. They're at 0 K, with one defect in a small periodic cell. Each activation energy counts from the lowest state in its own cell, so a boundary that binds the mover can have a higher one than the crystal and still carry more. H, B, C, N and O were made to travel only as interstitials. This sort missed its lab check, of activation energies in metals. Differences between guests in one metal were off by 0.41 eV, or 148% of their measured size. Differences between metals' self-diffusion were off by 0.50 eV, or 54% of their measured size. Most guests' measurements are of the triple product, which includes segregation, and were compared with the route's top over the guest in the perfect crystal. The median of three of our higher-energy boundaries stood for a polycrystal. Each was taken in its easiest direction, though a real polycrystal needs the harder ones too."], "members": [{"member": "Cu (fcc)", "r²SCAN": -0.18, "PBEsol": -0.11, "RPBE": -0.12}, {"member": "Mo (bcc)", "r²SCAN": -0.04, "PBEsol": -0.05, "RPBE": -0.05}], "agreement": {"margin": 0.05, "PBEsol against r²SCAN": {"on_each_member's_sign": {"agree": 1, "disagree": 0, "too_close_to_tell": 1}, "on_each_pair's_order": {"agree": 1, "disagree": 0}, "mean_difference": 0.03, "mean_absolute_difference_as_percent_of_the_mean_size": 36.4, "mean_absolute_difference_in_changes_between_members_as_percent_of_their_mean_size": 57.1}, "RPBE against r²SCAN": {"on_each_member's_sign": {"agree": 1, "disagree": 0, "too_close_to_tell": 1}, "on_each_pair's_order": {"agree": 1, "disagree": 0}, "mean_difference": 0.025, "mean_absolute_difference_as_percent_of_the_mean_size": 31.8, "mean_absolute_difference_in_changes_between_members_as_percent_of_their_mean_size": 50.0}}}, {"quantity": "activation energy in the easiest direction less the perfect crystal's, in eV", "methods_and_checks": ["r²SCAN forms and saddles in the DFT code, from a learned potential's search, with the other methods as single points on those structures, scaled to their own lattices. They're at 0 K, with one defect in a small periodic cell. Each activation energy counts from the lowest state in its own cell, so a boundary that binds the mover can have a higher one than the crystal and still carry more. H, B, C, N and O were made to travel only as interstitials. This sort missed its lab check, of activation energies in metals. Differences between guests in one metal were off by 0.41 eV, or 148% of their measured size. Differences between metals' self-diffusion were off by 0.50 eV, or 54% of their measured size. Most guests' measurements are of the triple product, which includes segregation, and were compared with the route's top over the guest in the perfect crystal. The median of three of our higher-energy boundaries stood for a polycrystal. Each was taken in its easiest direction, though a real polycrystal needs the harder ones too."], "members": [{"member": "Cu (fcc)", "r²SCAN": -0.55, "PBEsol": -0.42, "RPBE": -0.41}, {"member": "Mo (bcc)", "r²SCAN": -0.3, "PBEsol": -0.16, "RPBE": -0.19}], "agreement": {"margin": 0.05, "PBEsol against r²SCAN": {"on_each_member's_sign": {"agree": 2, "disagree": 0}, "on_each_pair's_order": {"agree": 1, "disagree": 0}, "mean_difference": 0.135, "mean_absolute_difference_as_percent_of_the_mean_size": 31.8, "mean_absolute_difference_in_changes_between_members_as_percent_of_their_mean_size": 4.0}, "RPBE against r²SCAN": {"on_each_member's_sign": {"agree": 2, "disagree": 0}, "on_each_pair's_order": {"agree": 1, "disagree": 0}, "mean_difference": 0.125, "mean_absolute_difference_as_percent_of_the_mean_size": 29.4, "mean_absolute_difference_in_changes_between_members_as_percent_of_their_mean_size": 12.0}}}, {"quantity": "activation energy of that mover's dilute flux in the easiest direction less the perfect crystal's, in eV (with the segregation energy counted)", "methods_and_checks": ["r²SCAN forms and saddles in the DFT code, from a learned potential's search, with the other methods as single points on those structures, scaled to their own lattices. They're at 0 K, with one defect in a small periodic cell. Each activation energy counts from the lowest state in its own cell, so a boundary that binds the mover can have a higher one than the crystal and still carry more. H, B, C, N and O were made to travel only as interstitials. This sort missed its lab check, of activation energies in metals. Differences between guests in one metal were off by 0.41 eV, or 148% of their measured size. Differences between metals' self-diffusion were off by 0.50 eV, or 54% of their measured size. Most guests' measurements are of the triple product, which includes segregation, and were compared with the route's top over the guest in the perfect crystal. The median of three of our higher-energy boundaries stood for a polycrystal. Each was taken in its easiest direction, though a real polycrystal needs the harder ones too."], "members": [{"member": "Cu (fcc)", "r²SCAN": -0.73, "PBEsol": -0.54, "RPBE": -0.53}, {"member": "Mo (bcc)", "r²SCAN": -0.34, "PBEsol": -0.21, "RPBE": -0.23}], "agreement": {"margin": 0.05, "PBEsol against r²SCAN": {"on_each_member's_sign": {"agree": 2, "disagree": 0}, "on_each_pair's_order": {"agree": 1, "disagree": 0}, "mean_difference": 0.16, "mean_absolute_difference_as_percent_of_the_mean_size": 29.9, "mean_absolute_difference_in_changes_between_members_as_percent_of_their_mean_size": 15.4}, "RPBE against r²SCAN": {"on_each_member's_sign": {"agree": 2, "disagree": 0}, "on_each_pair's_order": {"agree": 1, "disagree": 0}, "mean_difference": 0.155, "mean_absolute_difference_as_percent_of_the_mean_size": 29.0, "mean_absolute_difference_in_changes_between_members_as_percent_of_their_mean_size": 23.1}}}]}